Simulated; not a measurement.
{"formula": "Ca4P6N12S", "space_group": "I-43m", "property": "phonon spectrum", "method": {"name": "harmonic phonons by finite displacements in r²SCAN", "program": "The DFT code for the forces and phonopy 4.13 for the interpolation, with our own scripts for the force constants and sums", "known_error": "In our tests of r²SCAN on insulators without moments, the highest optical frequency at Γ, without any longitudinal shift, was typically 1.3% from the measured one (91 crystals) and the entropy at 298 K 1.2% (62), with nine in ten within about 6 and 4%, but one soft polar mode was 30% too low."}, "notes": ["The force constants are from frozen waves at 5 distinct wavevectors, on a superlattice that is at least 17 Å across.", "The LO–TO splitting is from Born charges and ε∞ found by perturbation theory with r²SCAN.", "The sums over the modes are given whether or not the crystal survives to each temperature, and leave out anharmonicity and thermal expansion.", "An instability between the calculated wavevectors could be missed, as could a weak one to a uniform strain.", "The Debye temperature is that of a Debye spectrum with the same mean frequency, and can lie far from the usual one, which rests on the sound waves.", "The dispersion's lines are in the reciprocal axes of the conventional cell, and run from Γ up to the wave that doubles the primitive cell. A point with * is interpolated, which is least sure for the lowest branches, and can make a real mode imaginary. At ζ = 0 the longitudinal modes have their shift for that direction.", "The remaining notes are on the crystal's structure and ground state.", "The gap in r²SCAN is typically 20 to 30% too narrow, by our tests."], "values": {"has_imaginary_modes": false, "highest_frequency_cm-1": 1255, "optical_frequencies_at_gamma_cm-1": [84, 84, 84, 102, 102, 102, 156, 156, 156, 197, 197, 199, 251, 251, 251, 277, 277, 277, 277, 277, 277, 303, 359, 360, 360, 360, 408, 408, 409, 409, 409, 510, 510, 510, 522, 522, 522, 554, 554, 554, 588, 614, 614, 644, 644, 644, 659, 659, 771, 771, 771, 818, 818, 818, 1023, 1078, 1078, 1078, 1110, 1110, 1110, 1224, 1224, 1243, 1243, 1243], "frequencies_at_zone_boundary_cm-1": {"N": [67, 80, 84, 113, 118, 120, 136, 146, 157, 161, 174, 178, 193, 201, 215, 219, 224, 225, 242, 275, 278, 282, 285, 311, 320, 324, 359, 364, 377, 401, 412, 423, 440, 443, 443, 467, 492, 501, 516, 533, 536, 552, 578, 601, 607, 612, 633, 638, 697, 701, 735, 753, 756, 761, 790, 821, 838, 1050, 1058, 1076, 1109, 1111, 1113, 1208, 1226, 1230, 1237, 1246, 1249], "H": [101, 101, 101, 153, 153, 153, 172, 172, 173, 173, 173, 184, 184, 184, 190, 190, 190, 267, 272, 272, 272, 335, 335, 335, 341, 341, 342, 342, 342, 376, 376, 376, 464, 464, 464, 473, 479, 479, 479, 485, 485, 580, 580, 580, 594, 594, 647, 726, 726, 726, 743, 743, 743, 750, 803, 803, 803, 1074, 1074, 1074, 1111, 1111, 1111, 1205, 1208, 1208, 1255, 1255, 1255]}, "dispersion_cm-1": {"(ζ, 0, 0)": {"ζ = 0": [0, 0, 0, 84, 84, 84, 102, 102, 125, 156, 156, 156, 197, 197, 199, 251, 251, 254, 277, 277, 277, 277, 277, 291, 303, 359, 360, 360, 360, 408, 408, 409, 409, 410, 510, 510, 510, 522, 522, 541, 554, 554, 589, 601, 614, 614, 644, 644, 644, 659, 659, 771, 771, 788, 818, 818, 826, 1023, 1078, 1078, 1110, 1110, 1110, 1212, 1224, 1224, 1243, 1243, 1243], "ζ = 1/2": [84, 84, 110, 120, 120, 125, 130, 135, 135, 160, 160, 163, 190, 194, 221, 224, 227, 227, 265, 273, 273, 280, 301, 301, 324, 349, 349, 359, 359, 404, 418, 418, 424, 438, 458, 458, 511, 512, 512, 532, 536, 565, 566, 566, 595, 616, 632, 687, 687, 696, 716, 757, 757, 774, 814, 814, 817, 1043, 1076, 1076, 1111, 1111, 1111, 1203, 1214, 1231, 1245, 1249, 1249], "ζ = 1": [101, 101, 101, 153, 153, 153, 172, 172, 173, 173, 173, 184, 184, 184, 190, 190, 190, 267, 272, 272, 272, 335, 335, 335, 341, 341, 342, 342, 342, 376, 376, 376, 464, 464, 464, 473, 479, 479, 479, 485, 485, 580, 580, 580, 594, 594, 647, 726, 726, 726, 743, 743, 743, 750, 803, 803, 803, 1074, 1074, 1074, 1111, 1111, 1111, 1205, 1208, 1208, 1255, 1255, 1255]}, "(ζ, ζ, 0)": {"ζ = 0": [0, 0, 0, 84, 84, 84, 102, 102, 125, 156, 156, 156, 197, 197, 199, 251, 251, 254, 277, 277, 277, 277, 277, 291, 303, 359, 360, 360, 360, 408, 408, 409, 409, 410, 510, 510, 510, 522, 522, 541, 554, 554, 589, 601, 614, 614, 644, 644, 644, 659, 659, 771, 771, 788, 818, 818, 826, 1023, 1078, 1078, 1110, 1110, 1110, 1212, 1224, 1224, 1243, 1243, 1243], "ζ = 1/4*": [55, 62, 86, 93, 108, 113, 120, 125, 137, 145, 154, 155, 190, 194, 220, 235, 238, 243, 255, 275, 276, 283, 284, 292, 326, 338, 352, 360, 384, 393, 406, 419, 421, 428, 475, 489, 501, 519, 530, 539, 540, 548, 582, 602, 607, 614, 633, 637, 670, 680, 700, 764, 766, 776, 806, 819, 834, 1033, 1073, 1077, 1110, 1111, 1112, 1210, 1226, 1226, 1240, 1244, 1246], "ζ = 1/2": [67, 80, 84, 113, 118, 120, 136, 146, 157, 161, 174, 178, 193, 201, 215, 219, 224, 225, 242, 275, 278, 282, 285, 311, 320, 324, 359, 364, 377, 401, 412, 423, 440, 443, 443, 467, 492, 501, 516, 533, 536, 552, 578, 601, 607, 612, 633, 638, 697, 701, 735, 753, 756, 761, 790, 821, 838, 1050, 1058, 1076, 1109, 1111, 1113, 1208, 1226, 1230, 1237, 1246, 1249]}, "(ζ, ζ, ζ)": {"ζ = 0": [0, 0, 0, 84, 84, 84, 102, 102, 125, 156, 156, 156, 197, 197, 199, 251, 251, 254, 277, 277, 277, 277, 277, 291, 303, 359, 360, 360, 360, 408, 408, 409, 409, 410, 510, 510, 510, 522, 522, 541, 554, 554, 589, 601, 614, 614, 644, 644, 644, 659, 659, 771, 771, 788, 818, 818, 826, 1023, 1078, 1078, 1110, 1110, 1110, 1212, 1224, 1224, 1243, 1243, 1243], "ζ = 1/2": [64, 64, 107, 107, 107, 147, 147, 147, 183, 183, 183, 183, 187, 187, 195, 195, 195, 241, 268, 268, 268, 290, 290, 290, 300, 300, 372, 372, 372, 400, 426, 426, 426, 476, 476, 476, 478, 498, 498, 498, 549, 549, 587, 587, 587, 642, 642, 642, 700, 700, 700, 766, 766, 766, 791, 791, 859, 1059, 1059, 1059, 1107, 1113, 1113, 1229, 1229, 1229, 1238, 1238, 1238], "ζ = 1": [101, 101, 101, 153, 153, 153, 172, 172, 173, 173, 173, 184, 184, 184, 190, 190, 190, 267, 272, 272, 272, 335, 335, 335, 341, 341, 342, 342, 342, 376, 376, 376, 464, 464, 464, 473, 479, 479, 479, 485, 485, 580, 580, 580, 594, 594, 647, 726, 726, 726, 743, 743, 743, 750, 803, 803, 803, 1074, 1074, 1074, 1111, 1111, 1111, 1205, 1208, 1208, 1255, 1255, 1255]}}, "density_of_states": {"bin_width_cm-1": 100, "percent_of_modes": [4, 16, 14, 10, 11, 10, 7, 8, 3, 0, 4, 4, 9]}, "mean_frequency_cm-1": 534, "mean_frequency_by_element_cm-1": {"Ca": 207, "P": 588, "N": 642, "S": 212}, "debye_temperature_of_the_mean_frequency_K": 1024, "widest_gap_cm-1": 164, "branch_groups": [{"branches": 57, "range_cm-1": [0, 859], "kinetic_energy_percent": {"N": 45, "P": 28, "Ca": 21}}, {"branches": 3, "range_cm-1": [1023, 1078], "kinetic_energy_percent": {"N": 83, "P": 17}}, {"branches": 3, "range_cm-1": [1107, 1113], "kinetic_energy_percent": {"N": 85, "P": 15}}, {"branches": 6, "range_cm-1": [1203, 1255], "kinetic_energy_percent": {"N": 86, "P": 14}}], "zero_point_energy_meV_per_atom": 99.2, "vibrational_free_energy_meV_per_atom": {"50 K": 99, "100 K": 98, "200 K": 92, "298 K": 80, "600 K": 13, "1000 K": -125}, "vibrational_entropy_J_per_K_mol_atoms": {"50 K": 0.8, "100 K": 3.3, "200 K": 9.0, "298 K": 14.4, "600 K": 27.3, "1000 K": 38.7}, "isochoric_heat_capacity_J_per_K_mol_atoms": {"50 K": 1.9, "100 K": 5.6, "200 K": 11.5, "298 K": 15.4, "600 K": 21.1, "1000 K": 23.3}, "isochoric_specific_heat_at_298_K_J_per_g_K": 0.647, "mean_on_site_force_constant_N_per_m": {"Ca": 126, "P": 781, "N": 452, "S": 98}, "rms_displacement_along_one_axis_at_298_K_Å": {"Ca": 0.092, "P": 0.059, "N": 0.085, "S": 0.099}, "rms_displacement_along_one_axis_at_0_K_Å": {"Ca": 0.05, "P": 0.037, "N": 0.055, "S": 0.055}}, "structure": {"cell": {"a": 8.662}, "sites": [["Ca", "8c", 0.1802, 0.1802, 0.1802], ["P", "12d", 0.25, 0.5, 0], ["N", "24g", 0.1503, 0.1503, 0.4497], ["S", "2a", 0, 0, 0]], "relaxed_in": "r²SCAN", "starting_structure": "a guess, made by putting other elements into another crystal's structure, and relaxing or resizing it with learned potentials"}, "ground_state": {"method": "r²SCAN", "program": "dft", "energy_above_hull_meV_per_atom": 1, "magnetic_order": "none"}, "notes_on_the_results": {"notes": ["The optical frequencies at Γ are without the shift of the longitudinal modes, which takes none above the highest.", "The zone's boundary is listed only where a wave doubles the cell. The softest mode there has 42% of its kinetic energy on Ca, 23% on S, 22% on N and 13% on P. S moves furthest."]}, "run_times": {"this_property": ["r²SCAN single point, 9 runs (23 atoms, 32 k-points): 14 to 33 s each on 4 vCPUs, summing to 3.2 min.", "r²SCAN single point, 38 runs: from 14 s (46 atoms, 16 k-points) to 34 s (92 atoms, 8 k-points) on 16 vCPUs (AMD EPYC), summing to 13 min.", "r²SCAN DFPT permittivity and Born charges with their ground state (23 atoms, 3×3×3 k-mesh, further k-points of its own for the field's response): 17 s on 16 vCPUs (AMD EPYC).", "phonopy, phonon spectrum and thermal properties from given force constants (23 atoms): 4 s on 4 vCPUs (Intel Xeon).", "phonopy, phonon density of states from given force constants (23 atoms): 3 s on 4 vCPUs (Intel Xeon).", "phonopy, phonon dispersion from given force constants (23 atoms): 2 s on 4 vCPUs (Intel Xeon).", "Together these used 3.9 vCPU-hours."]}}